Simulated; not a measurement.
{"material": "F-43m CdS(100) on I4/mmm BaO₂(001)", "family": "junctions of semiconductors and insulators", "design": {"substrate": "BaO2", "film": "CdS F-43m", "fit": 1}, "method": "One abrupt interface between two stoichiometric slabs in vacuum, at 0 K, with the film strained to the substrate. Each crystal was relaxed beforehand in r²SCAN+rVV10 in VASP. The learned potential PET-MAD ranked its faces and endings, and with D3 chose the arrangement, and but for a ferromagnet set the film's thinning and inner displacements and each slab's far face, which DFT holds as they are. r²SCAN+rVV10 in our DFT code (PAW, 480 eV, dipole correction) relaxed up to 6 Å on each side of the interface, and the same atoms of each slab alone, for up to three pairs of endings. The values are those of the pair with the highest work of separation less what its two cuts cost in the potential. Band edges are those of the unstrained bulk crystals in HSE06, plus any spin–orbit shift from r²SCAN in VASP, lined up by the atoms' potentials in each slab's middle, and followed to the interface along any field there.", "check_against_measurements": {"summary": "The valence offsets were compared with published measurements on 103 pairs, whatever face was measured, and the conduction offsets on 40, many of them derived from measured gaps. They were 0.91 and 0.93 eV off (root mean square). Half of the valence offsets were within 0.38 eV, but 19 missed by over 1 eV, and the worst by 3.9 eV. Sorted afterwards, those with a face that is said to be made neutral by a partly filled plane, or with a warning of a field, did no better than predicting no change, and those with a gap of over 6 eV were about 1.2 eV off. The work and the dipole are unchecked. About a fifth of the library was added after this comparison: most of its magnets, ordered alloys and semimetals, every crystal of over 24 atoms, and those with Pr, Nd or a noble gas.", "properties": {"valence offset": {"bar": "missed, with a mean error in a change of 0.92 eV, against a bar of 0.35 and 1.76 for predicting no change", "least_change_taken_as_resolved": "0.95 eV"}, "conduction offset": {"bar": "missed, with a mean error in a change of 0.70 eV, against a bar of 0.35 and 1.42 for predicting no change", "least_change_taken_as_resolved": "0.95 eV"}}}, "known_limit": "Where a line on other endings gives only their values, their warnings weren't printed. Such an ending may have a field, charge in its bands, next to no gap or rearranged atoms, as about half of those in a test of junctions did. Our DFT code often warns that a k-mesh, which is shifted off Γ, lacks the crystal's symmetry. For 107 bulk crystals with that warning, the HSE06 gaps were within 0.1 eV of VASP's. Its effect on the slabs is untested.", "warnings": ["CdS's bare levels, and so the dipole, are those of its partly filled plane, and may be far from a real surface's.", "Nothing tests whether the two crystals would react, or whether this interface could be grown. Other faces, endings or oxygen contents can give very different values."], "substrate": {"formula": "BaO2", "space_group": "I4/mmm", "lattice_lengths_A": [3.79, 3.79, 6.813], "face": "(001)", "cells_in_the_ending": 1, "outer_planes_before_relaxing": "O, Ba at 0.7 Å, O at 1.5 Å", "hse06_gap_eV": 3.86, "spin_orbit_coupling_included": true, "bare_ionisation_energy_eV": 5.54, "bare_electron_affinity_eV": 1.68}, "film": {"formula": "CdS", "space_group": "F-43m", "lattice_lengths_A": [5.862, 5.862, 5.862], "face": "(100)", "cells_in_the_ending": 2, "outer_planes_before_relaxing": "Cd, S₂ at 1.5 Å, Cd₂ at 2.9 Å", "hse06_gap_eV": 2.11, "spin_orbit_coupling_included": true, "bare_ionisation_energy_eV": 6.28, "bare_electron_affinity_eV": 4.16}, "fit": "4 cells of CdS(100) on 5 of BaO₂(001), with [01-1] along [120], in 71.8 Å² and 154 atoms; the film is strained by +2.2% and +2.2% in the plane and −3.7% along its normal", "values": {"valence_offset_eV": 0.1, "conduction_offset_eV": -1.65, "work_of_separation_J_per_m2": 0.46, "shortest_distance_across_A": 2.41, "interface_dipole_eV": 0.83, "alignment": "between types I and II, as the two valence edges are nearly level"}, "standard_errors": {}, "definitions": {"valence_offset_eV": "The film's valence edge less the substrate's.", "conduction_offset_eV": "The film's conduction edge less the substrate's.", "work_of_separation_J_per_m2": "The energy to part the interface into two relaxed slabs, with the film still strained.", "shortest_distance_across_A": "The shortest distance between an atom of the substrate and one of the film.", "interface_dipole_eV": "How far joining raises the film's levels against the substrate's, from where a common vacuum level puts them."}, "search": ["the learned potential PET-MAD, with D3's dispersion, relaxed 32 placings of 2 pairs of endings, and has a work of separation of 0.45 J/m² for this one", "BaO₂ ends, before relaxing and in one cell of its face, in O, Ba at 0.7 Å, O at 1.5 Å", "CdS(100) is made neutral by a partly filled outer plane, and ends, before relaxing and in 2 cells of its face, in Cd, S₂ at 1.5 Å, Cd₂ at 2.9 Å"], "other_endings": ["in the same DFT with CdS ending in S, Cd₂ at 1.5 Å, S₂ at 2.9 Å, which ranks 0.54 J/m² behind: valence offset −1.26 eV, conduction offset −3.01 eV, dipole +1.01 eV and work of separation 0.22 J/m²"], "bonding": "shortest distance across 2.41 Å (Cd–O, the film's atom first); contacts within 1.17 times their covalent radii and 0.7 Å of both atoms' shortest: Cd–O 2.8 per nm² at 2.41 Å, S–Ba 2.8 per nm² at 3.42 Å", "structure": {"cell_A": [[3.79, 7.581, 0.0], [-7.581, 3.79, 0.0], [0.0, 0.0, 56.0]], "symbols": "O Ba O O Ba O O Ba O O Ba O O Ba O O Ba O O Ba O O Ba O O Ba O O Ba O O Ba O O Ba O O Ba O O Ba O O Ba O O Ba O O Ba O O Ba O O Ba O O Ba O O Ba O O Ba O O Ba O O Ba O O Ba O O Ba O O Ba O O Ba O O Ba O O Ba O Cd S S Cd Cd S S Cd Cd S S Cd Cd S S Cd Cd S S Cd Cd S S Cd Cd S S Cd Cd S S Cd Cd S S Cd Cd S S Cd Cd S S Cd Cd S S Cd Cd S S Cd Cd S S Cd Cd S S Cd Cd S S Cd", "substrate_atoms": 90, "positions_from_the_learned_potential_A": [[-0.0, 7.57, 7.45], [-1.9, 5.67, 8.21], [-3.8, 3.78, 8.95], [-1.9, 5.69, 10.85], [-3.79, 3.78, 11.59], [-1.9, 5.69, 12.33], [-0.0, 7.58, 14.25], [-1.9, 5.69, 14.99], [-3.79, 3.79, 15.74], [-1.9, 5.69, 17.65], [-3.79, 3.79, 18.4], [-1.9, 5.69, 19.14], [-0.0, 7.58, 21.06], [-1.9, 5.68, 21.8], [-3.79, 3.78, 22.53], [-1.89, 5.69, 24.38], [-3.7, 3.75, 25.14], [-1.89, 5.69, 25.86], [-3.79, 3.78, 7.45], [-1.9, 9.46, 8.21], [-3.8, 7.57, 8.95], [-1.9, 9.48, 10.85], [-3.79, 7.57, 11.59], [-1.9, 9.48, 12.33], [-3.79, 3.79, 14.25], [-1.9, 9.48, 14.99], [-3.79, 7.58, 15.74], [-1.9, 9.48, 17.65], [-3.79, 7.58, 18.4], [-1.9, 9.48, 19.14], [-3.79, 3.79, 21.06], [-1.91, 9.48, 21.79], [-3.8, 7.59, 22.54], [-1.94, 9.53, 24.4], [-3.75, 7.63, 25.3], [-1.88, 9.57, 25.89], [-3.79, 7.57, 7.45], [-5.69, 5.67, 8.21], [3.78, 7.57, 8.95], [-5.69, 5.69, 10.85], [3.79, 7.57, 11.59], [-5.69, 5.69, 12.33], [-3.79, 7.58, 14.25], [-5.69, 5.69, 14.99], [-7.58, 3.79, 15.74], [-5.69, 5.69, 17.65], [0.0, 0.0, 18.4], [-5.69, 5.69, 19.14], [-3.79, 7.58, 21.06], [-5.67, 5.68, 21.83], [-7.58, 3.79, 22.54], [-5.55, 5.67, 24.51], [-7.58, 3.79, 25.23], [-5.66, 5.7, 26.01], [-3.79, 11.36, 7.45], [1.89, 5.67, 8.21], [-0.01, 3.78, 8.95], [1.89, 5.69, 10.85], [-0.0, 3.78, 11.59], [1.9, 5.69, 12.33], [3.79, 7.58, 14.25], [1.9, 5.69, 14.99], [0.0, 3.79, 15.74], [1.9, 5.69, 17.65], [0.0, 3.79, 18.4], [1.9, 5.69, 19.14], [3.79, 7.58, 21.06], [1.89, 5.68, 21.83], [0.01, 3.78, 22.54], [1.76, 5.72, 24.51], [-0.03, 3.74, 25.28], [1.89, 5.69, 26.0], [-0.0, 3.78, 7.45], [-1.9, 1.88, 8.21], [-0.01, 7.57, 8.95], [-1.9, 1.9, 10.85], [-0.0, 7.57, 11.59], [-1.9, 1.9, 12.33], [-0.0, 3.79, 14.25], [-1.9, 1.9, 14.99], [0.0, 7.58, 15.74], [-1.9, 1.9, 17.65], [0.0, 7.58, 18.4], [-1.9, 1.9, 19.14], [-0.0, 3.79, 21.06], [-1.88, 1.89, 21.79], [-0.0, 7.59, 22.53], [-1.85, 1.86, 24.4], [-0.09, 7.63, 25.14], [-1.9, 1.82, 25.88], [-2.85, 8.53, 48.55], [-5.6, 3.03, 48.38], [-3.89, 6.44, 48.38], [3.78, 7.57, 46.94], [1.89, 3.78, 46.95], [0.93, 1.89, 45.51], [-2.84, 3.77, 45.51], [-0.96, 2.83, 44.11], [-4.75, 4.72, 44.11], [-1.91, 10.41, 42.7], [-3.8, 6.62, 42.7], [-1.91, 5.67, 41.29], [1.88, 3.78, 41.29], [0.94, 1.88, 39.88], [-2.85, 3.78, 39.88], [-2.85, 8.51, 38.47], [-4.75, 4.72, 38.47], [-1.91, 10.41, 37.05], [-3.8, 6.62, 37.05], [3.78, 7.57, 35.64], [1.88, 3.78, 35.64], [0.94, 1.88, 34.23], [-2.85, 3.78, 34.23], [-2.85, 8.51, 32.82], [-4.75, 4.72, 32.82], [-1.84, 10.4, 31.42], [-3.75, 6.58, 31.41], [-1.91, 5.67, 29.88], [1.88, 3.77, 30.13], [0.49, 2.09, 28.74], [-2.92, 3.8, 28.44], [-5.01, 4.9, 28.24], [-0.95, 2.84, 48.55], [0.09, 4.93, 48.38], [1.79, 8.34, 48.38], [-1.91, 5.68, 46.94], [-0.01, 9.47, 46.95], [-0.97, 7.58, 45.51], [-4.74, 9.46, 45.51], [-2.85, 8.51, 44.11], [0.94, 6.62, 44.11], [-0.01, 4.72, 42.7], [1.88, 8.51, 42.7], [3.78, 7.57, 41.29], [-0.01, 9.46, 41.29], [-0.96, 7.57, 39.88], [2.83, 5.67, 39.88], [-0.96, 2.83, 38.47], [0.94, 6.62, 38.47], [-0.01, 4.72, 37.05], [1.88, 8.51, 37.05], [-1.91, 5.67, 35.64], [-0.01, 9.46, 35.64], [-0.96, 7.57, 34.23], [2.83, 5.67, 34.23], [-0.96, 2.83, 32.82], [0.94, 6.62, 32.82], [-0.06, 4.77, 31.41], [1.82, 8.53, 31.42], [3.78, 7.56, 30.14], [-0.01, 9.46, 29.88], [-0.89, 7.54, 28.44], [-4.31, 9.24, 28.74], [1.19, 6.43, 28.23]], "relaxed_positions_A": [[-0.0, 7.57, 7.45], [-1.9, 5.67, 8.21], [-3.8, 3.78, 8.95], [-1.9, 5.69, 10.85], [-3.79, 3.78, 11.59], [-1.9, 5.69, 12.33], [0.0, 7.58, 14.25], [-1.9, 5.69, 14.99], [-3.79, 3.79, 15.74], [-1.9, 5.69, 17.65], [-3.79, 3.79, 18.4], [-1.9, 5.69, 19.14], [0.0, 7.58, 21.06], [-1.9, 5.69, 21.8], [-3.79, 3.78, 22.53], [-1.89, 5.69, 24.4], [-3.69, 3.74, 25.13], [-1.89, 5.69, 25.89], [-3.79, 3.78, 7.45], [-1.9, 9.46, 8.21], [-3.8, 7.57, 8.95], [-1.9, 9.48, 10.85], [-3.79, 7.57, 11.59], [-1.9, 9.48, 12.33], [-3.79, 3.79, 14.25], [-1.9, 9.48, 14.99], [-3.79, 7.58, 15.74], [-1.9, 9.48, 17.65], [-3.79, 7.58, 18.4], [-1.9, 9.48, 19.14], [-3.79, 3.79, 21.06], [-1.9, 9.48, 21.79], [-3.81, 7.6, 22.55], [-1.94, 9.53, 24.42], [-3.75, 7.62, 25.28], [-1.89, 9.57, 25.9], [-3.79, 7.57, 7.45], [-5.69, 5.67, 8.21], [3.78, 7.57, 8.95], [-5.69, 5.69, 10.85], [3.79, 7.57, 11.59], [-5.69, 5.69, 12.33], [-3.79, 7.58, 14.25], [-5.69, 5.69, 14.99], [-7.58, 3.79, 15.74], [-5.69, 5.69, 17.65], [0.0, 0.0, 18.4], [-5.69, 5.69, 19.14], [-3.79, 7.58, 21.06], [-5.68, 5.69, 21.82], [-7.58, 3.79, 22.54], [-5.54, 5.66, 24.54], [-7.58, 3.79, 25.2], [-5.68, 5.7, 26.02], [-3.79, 11.36, 7.45], [1.89, 5.67, 8.21], [-0.01, 3.78, 8.95], [1.89, 5.69, 10.85], [-0.0, 3.78, 11.59], [1.9, 5.69, 12.33], [3.79, 7.58, 14.25], [1.9, 5.69, 14.99], [0.0, 3.79, 15.74], [1.9, 5.69, 17.65], [0.0, 3.79, 18.4], [1.9, 5.69, 19.14], [3.79, 7.58, 21.06], [1.89, 5.68, 21.82], [0.02, 3.77, 22.55], [1.75, 5.72, 24.54], [-0.04, 3.75, 25.27], [1.9, 5.67, 26.02], [-0.0, 3.78, 7.45], [-1.9, 1.88, 8.21], [-0.01, 7.57, 8.95], [-1.9, 1.9, 10.85], [-0.0, 7.57, 11.59], [-1.9, 1.9, 12.33], [0.0, 3.79, 14.25], [-1.9, 1.9, 14.99], [0.0, 7.58, 15.74], [-1.9, 1.9, 17.65], [0.0, 7.58, 18.4], [-1.9, 1.9, 19.14], [0.0, 3.79, 21.06], [-1.89, 1.89, 21.78], [-0.0, 7.59, 22.53], [-1.85, 1.85, 24.41], [-0.1, 7.64, 25.13], [-1.89, 1.81, 25.9], [-2.85, 8.52, 48.56], [-5.6, 3.03, 48.4], [-3.89, 6.44, 48.4], [3.77, 7.57, 46.96], [1.88, 3.78, 46.97], [0.93, 1.89, 45.53], [-2.84, 3.77, 45.53], [-0.96, 2.83, 44.13], [-4.75, 4.72, 44.13], [-1.91, 10.41, 42.72], [-3.8, 6.62, 42.72], [-1.91, 5.67, 41.31], [1.88, 3.77, 41.31], [0.94, 1.88, 39.9], [-2.85, 3.77, 39.9], [-2.85, 8.51, 38.48], [-4.75, 4.72, 38.48], [-1.91, 10.41, 37.07], [-3.8, 6.62, 37.07], [3.78, 7.56, 35.66], [1.88, 3.77, 35.66], [0.94, 1.88, 34.25], [-2.85, 3.77, 34.25], [-2.85, 8.51, 32.84], [-4.75, 4.72, 32.84], [-1.85, 10.39, 31.44], [-3.75, 6.58, 31.44], [-1.91, 5.67, 29.89], [1.88, 3.77, 30.15], [0.5, 2.09, 28.74], [-2.9, 3.79, 28.45], [-4.99, 4.91, 28.19], [-0.95, 2.84, 48.56], [0.08, 4.92, 48.4], [1.79, 8.33, 48.4], [-1.91, 5.68, 46.96], [-0.01, 9.46, 46.97], [-0.97, 7.57, 45.53], [-4.74, 9.46, 45.53], [-2.85, 8.51, 44.13], [0.94, 6.62, 44.13], [-0.01, 4.72, 42.72], [1.88, 8.51, 42.72], [3.78, 7.56, 41.31], [-0.01, 9.46, 41.31], [-0.96, 7.56, 39.9], [2.83, 5.67, 39.9], [-0.96, 2.83, 38.48], [0.94, 6.62, 38.48], [-0.01, 4.72, 37.07], [1.88, 8.51, 37.07], [-1.91, 5.67, 35.66], [-0.01, 9.46, 35.66], [-0.96, 7.56, 34.25], [2.83, 5.67, 34.25], [-0.96, 2.83, 32.84], [0.94, 6.62, 32.84], [-0.06, 4.76, 31.44], [1.83, 8.52, 31.44], [3.78, 7.56, 30.13], [-0.01, 9.46, 29.9], [-0.91, 7.55, 28.45], [-4.32, 9.24, 28.74], [1.18, 6.43, 28.19]], "largest_force_eV_per_A": 0.015}, "run_times": ["structure search with the learned potential PET-MAD and D3 (154 atoms): 311 s on 16 vCPUs (AMD EPYC).", "r²SCAN+rVV10 potentials and edges of a bulk crystal in our DFT code, 2 runs (2 to 3 atoms): 4 to 13 s each on 16 vCPUs (Intel Xeon).", "HSE06 band edges of a bulk crystal in our DFT code, 2 runs (2 to 3 atoms): 7 to 8 s each on 16 vCPUs (AMD EPYC, Intel Xeon).", "r²SCAN+rVV10 relaxation of a slab in our DFT code, 5 runs (64 to 154 atoms): 22 to 1,082 s each on 16 vCPUs (AMD EPYC, Intel Xeon).", "r²SCAN+rVV10 single point of a slab in our DFT code, 5 runs (64 to 154 atoms): 50 to 817 s each on 16 vCPUs (AMD EPYC, Intel Xeon)."]}